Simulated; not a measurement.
{"series": "Adsorption of water and the alcohols, ROH, on zinc-blende ZnS(110), with one H₂S for each top Zn, a third of them split into SH and H", "what_changes": "the group R", "about": "These values are gathered from the members' own records, and the series may have further members that aren't given here. A pair of members is compared in the methods that have both. The methods disagree on it if two put it in opposite orders, each by more than any stated margin, and it's otherwise too close to tell if one is within that margin. Signs are counted likewise. A percentage is null where the mean size is within the margin. Agreement between methods doesn't show that they're right.", "quantities": [{"quantity": "adsorption energy, in eV", "methods_and_checks": ["Plane-wave PAW DFT, with one adsorbate in a periodic slab's cell. A learned potential proposed the poses, r²SCAN+rVV10 relaxed the best, and the other functionals took its lowest structure, which they relaxed again on metals and left as it was elsewhere, so another form may be lower in them. Each value is for the lowest structure found in which the adsorbate stays whole, counted from the clean slab and the free adsorbate, and is negative for binding. A member that reacted in every start, or in effect in its lowest structure, is missing. Reactions weren't searched for and no barrier was calculated, so a member with no remark on a lower product may be only metastable too. Members can also differ in their cell, as each one's coverage shows, and unlike surfaces in their slab's thickness and in how fully they're ended."], "members": [{"member": "H2O", "note": "0.8 per nm²; hydrogen-bonded; counted from a metastable form of the clean slab; its class is unchecked against measurements", "r²SCAN+rVV10": -0.51, "rev-vdW-DF2": -0.47, "RPBE-D3": -0.43, "HSE06-D3": -0.5, "ωB97M-V": -0.51}, {"member": "MeOH", "note": "0.8 per nm²; hydrogen-bonded; counted from a metastable form of the clean slab; its class is unchecked against measurements", "r²SCAN+rVV10": -0.61, "rev-vdW-DF2": -0.58, "RPBE-D3": -0.5, "HSE06-D3": -0.59, "ωB97M-V": -0.58}, {"member": "EtOH", "note": "0.8 per nm²; hydrogen-bonded; counted from another form of the clean slab, 0.06 eV below its first in r²SCAN+rVV10; its class is unchecked against measurements", "r²SCAN+rVV10": -0.58, "rev-vdW-DF2": -0.54, "RPBE-D3": -0.5, "HSE06-D3": -0.56, "ωB97M-V": -0.56}], "agreement": {"margin": 0.05, "all methods": {"on_each_member's_sign": {"agree": 3, "disagree": 0}, "on_each_pair's_order": {"agree": 1, "disagree": 0, "too_close_to_tell": 2}}, "rev-vdW-DF2 against r²SCAN+rVV10": {"on_each_member's_sign": {"agree": 3, "disagree": 0}, "on_each_pair's_order": {"agree": 2, "disagree": 0, "too_close_to_tell": 1}, "mean_difference": 0.0367, "mean_absolute_difference_as_percent_of_the_mean_size": 6.5, "mean_absolute_difference_in_changes_between_members_as_percent_of_their_mean_size": 10.0}, "RPBE-D3 against r²SCAN+rVV10": {"on_each_member's_sign": {"agree": 3, "disagree": 0}, "on_each_pair's_order": {"agree": 2, "disagree": 0, "too_close_to_tell": 1}, "mean_difference": 0.09, "mean_absolute_difference_as_percent_of_the_mean_size": 15.9, "mean_absolute_difference_in_changes_between_members_as_percent_of_their_mean_size": 30.0}, "HSE06-D3 against r²SCAN+rVV10": {"on_each_member's_sign": {"agree": 3, "disagree": 0}, "on_each_pair's_order": {"agree": 2, "disagree": 0, "too_close_to_tell": 1}, "mean_difference": 0.0167, "mean_absolute_difference_as_percent_of_the_mean_size": 2.9, "mean_absolute_difference_in_changes_between_members_as_percent_of_their_mean_size": 10.0}, "ωB97M-V against r²SCAN+rVV10": {"on_each_member's_sign": {"agree": 3, "disagree": 0}, "on_each_pair's_order": {"agree": 1, "disagree": 0, "too_close_to_tell": 2}, "mean_difference": 0.0167, "mean_absolute_difference_as_percent_of_the_mean_size": 2.9, "mean_absolute_difference_in_changes_between_members_as_percent_of_their_mean_size": 30.0}}}]}